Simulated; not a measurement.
{"formula": "Ca4P2Te", "space_group": "I-42d", "property": "Bader charges", "method": {"name": "r²SCAN+rVV10, with Bader's analysis of the density", "program": "our DFT code", "known_error": "In our tests on over 100 crystals, our DFT code's and VASP's mean charges of an element differed by 0.01 e in the median, and by about 0.3 e at most, in perchlorates, where our DFT code's match a calculation with all the electrons."}, "notes": ["A Bader charge is not an oxidation state: in a salt it's usually smaller, and in an alloy it also counts how the atoms share the space.", "Our own script averages the atoms' charges, and gives any maximum of the density on a bond between two like atoms of a non-metal or metalloid to those atoms.", "The values leave out spin–orbit coupling.", "The remaining notes are on the crystal's structure and ground state.", "The gap in r²SCAN+rVV10 is typically 20 to 30% too narrow, by our tests."], "structure": {"cell": {"a": 8.96, "c": 8.887}, "sites": [["Ca", "16e", 0.0725, 0.1725, 0.3199], ["P", "8d", 0.3721, 0.25, 0.125], ["Te", "4a", 0, 0, 0]], "relaxed_in": "r²SCAN+rVV10", "starting_structure": "a guess, made by putting other elements into another crystal's structure, and relaxing or resizing it with learned potentials"}, "values": {"mean_charges_e": {"Ca": 1.41, "P": -2.06, "Te": -1.51}, "mean_basin_volumes_Å3": {"Ca": 14.4, "P": 38.4, "Te": 43.9}}, "ground_state": {"method": "r²SCAN+rVV10", "program": "our DFT code", "energy_above_hull_meV_per_atom": 0, "magnetic_order": "none"}, "run_times": {"this_property": ["Our DFT code, r²SCAN+rVV10 single point with Bader charges (14 atoms, 5×5×5 k-mesh): 27 s on 4 vCPUs (AMD EPYC)."]}}